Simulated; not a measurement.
{"property": "ideal tensile strength", "host": "RuGa", "host_structure": "B2", "load": "tension along [1 0 0]", "series": ["Ideal strengths of B2 RuGa", "The ideal strength of B2 crystals in tension along [1 0 0]"], "definition": "The crystal is stretched along [1 0 0], which is z, with its atoms and the other five stresses relaxed. The x axis is along [0 1 0]. The ideal strength is the first peak of the true stress against the engineering strain, along a path that keeps the cell's periodicity and the symmetry that the load leaves. It is an upper bound for a crystal with no defects, and real ones usually fail far below it.", "method": "r²SCAN, PBEsol and RPBE each relaxed the crystal and followed its own path, in VASP 6.6.1 (a patched build), in a cell of 2 atoms with 5,488 k-points and Methfessel–Paxton smearing of 0.2 eV. All values are from plane waves to 600 eV and the PAW datasets Ru_sv_GW and Ga_h. Stresses were corrected for the basis's Pulay stress. An optimiser of ours relaxed whatever the load's symmetry leaves free, until what was left should change the stress by about 1% or 0.02 GPa, though a point, even the peak, can be some 6% high where the crystal is about to give way. The highest point was then nudged, within that symmetry, and relaxed again more tightly. A fall of under 2% or 0.12 GPa isn't counted as a peak. The peak is the highest calculated point, so its strain can be off by half a step, and its stress can be about 2% low. The runs had no spin, and at the highest stress a start from parallel moments found no lower state. r²SCAN's path was tested near its highest stress, and further back if it was unstable there. The test took the phonons by finite displacements (Phonopy), at the 16 wavevectors of a supercell of 32 atoms with 128 k-points, and long waves in every direction from the elastic constants under that stress. It misses instabilities at other wavevectors, and any that has healed by that strain. Wavevectors are in the conventional cell's reciprocal vectors. There is no spin–orbit coupling, zero-point motion or temperature.", "known_errors": "On the cases calculated so far, the main method missed its check against published measurements, most of them taken from abstracts or at second hand: the limit in tension should be at least the strength of the best whiskers, nanowires and sheets, and was 2.4 times that at the median of 31 axes. But it was over 10% below in 5, mostly fcc metals along [1 1 0], whose measurements are themselves doubtful. Over all, the order was right in 84% of the pairs whose measurements differ by over 30%. In a sample of cases, a finer k-mesh with less smearing moved most peaks by under 1%, but several metals' by up to 7%. Where a curve pauses, the mesh can also decide whether that pause counts as the first peak, and so change the value severalfold. Single points in a second code, our DFT code, on the same structures gave most peak stresses within 2%, and all over 1 GPa within 6%. A metal's first slope is less certain than its peak. ", "peak_stress_GPa": {"r2SCAN": 20.7, "PBEsol": 18.7, "RPBE": 16.4}, "agreement": "The methods span 4.3 GPa, or 23% of their mean size.", "strain_at_the_peak_percent": {"r2SCAN": 14.3, "PBEsol": 13.4, "RPBE": 13.6}, "how_the_path_ends": {"r2SCAN, PBEsol and RPBE": "The stress passes through a smooth peak."}, "earlier_instability": "In r²SCAN the path becomes unstable at about 13.1% strain and 20.0 GPa, which is 97% of its highest stress, by a soft phonon at q = (0.5, 0, 0.5). Beyond that the crystal would leave this path. It may fail there, or turn into a less symmetric form that carries more, which wasn't followed.", "peak_stress_over_modulus_under_this_load_r2SCAN": 0.102, "unstrained_crystal": {"space_group": "Pm-3m (221)", "conventional_cell_to_which_the_indices_refer": {"r2SCAN": {"a_ang": 2.999}, "PBEsol": {"a_ang": 2.991}, "RPBE": {"a_ang": 3.048}}, "modulus_under_this_load_from_the_elastic_constants_r2SCAN_GPa": 202, "the_same_from_a_parabola_through_the_path's_first_three_points_r2SCAN_GPa": 196, "structure_r2SCAN": {"cell_ang": [[0.0, 0.0, 2.999], [2.999, 0.0, 0.0], [0.0, 2.999, 0.0]], "atoms_ang": ["Ru 0.000 0.000 0.000", "Ga 1.499 1.499 1.499"]}}, "path_r2SCAN": {"columns": ["strain_percent", "stress_GPa", "energy_meV_per_atom", "volume_change_percent", "strain_along_x_percent", "strain_along_y_percent", "the_Ru–Ru_bond_that_stretches_most_ang"], "rows": ["0.0 | 0.0 | 0.0 | 0.0 | 0.0 | 0.0 | 2.999", "1.0 | 1.94 | 0.9 | 0.3 | -0.3 | -0.3 | 3.029", "2.5 | 4.79 | 5.1 | 0.8 | -0.8 | -0.8 | 3.074", "5.0 | 9.36 | 19.6 | 1.6 | -1.6 | -1.6 | 3.149", "7.5 | 13.1 | 42.2 | 2.5 | -2.4 | -2.4 | 3.224", "10.0 | 16.6 | 71.8 | 3.4 | -3.1 | -3.1 | 3.299", "12.5 | 19.5 | 107.2 | 4.2 | -3.8 | -3.8 | 3.374", "13.8 | 20.5 | 126.6 | 4.6 | -4.1 | -4.1 | 3.411", "14.3 | 20.7 | 135.7 | 4.7 | -4.3 | -4.3 | 3.428", "15.0 | 20.5 | 146.5 | 4.8 | -4.5 | -4.5 | 3.449", "17.5 | 18.1 | 182.8 | 4.7 | -5.6 | -5.6 | 3.524"]}, "tests_of_stability_r2SCAN": {"columns": ["strain_percent", "lowest_phonon", "stiffness_of_the_softest_long_wave_GPa"], "rows": ["10.0 | 1.41 THz at q = (0.5, 0, 0.5) | 63.4", "12.5 | 0.65 THz at q = (0.5, 0, 0.5) | 52.9", "13.8 | 0.67i THz at q = (0.5, 0, 0.5) | 32.3"]}, "path_PBEsol_strain_percent_and_stress_GPa": "0.0 0.01; 1.0 1.99; 2.5 4.81; 5.0 9.02; 7.5 12.7; 10.0 15.9; 12.5 18.4; 13.4 18.7; 14.2 18.5; 15.0 17.9", "path_RPBE_strain_percent_and_stress_GPa": "0.0 0.02; 1.0 1.72; 2.5 4.13; 5.0 7.79; 7.5 11.0; 10.0 13.8; 12.5 16.0; 13.6 16.4; 15.0 15.9; 17.5 14.2", "at_the_highest_stress_r2SCAN": {"space_group": "P4/mmm (123)", "stresses_xx_yy_zz_yz_xz_xy_GPa_tension_positive": [0.0, 0.0, 20.7, 0.0, 0.0, 0.0], "bonds_in_the_cell_with_their_lengths_unstrained_and_here_ang": ["1 Ru–Ru: 3.00 to 3.43", "1 Ga–Ga: 3.00 to 3.43", "8 Ru–Ga: 2.60 to 2.66", "2 Ru–Ru: 3.00 to 2.87", "2 Ga–Ga: 3.00 to 2.87"], "structure": {"cell_ang": [[0.0, 0.0, 3.428], [2.87, 0.0, 0.0], [0.0, 2.87, 0.0]], "atoms_ang": ["Ru 0.000 0.000 0.000", "Ga 1.435 1.435 1.714"]}}, "run_times": ["r²SCAN relaxation of the crystal, in VASP (2 atoms): 328 s on 16 vCPUs (AMD EPYC).", "r²SCAN relaxations along the path, in VASP (2 atoms): 765 s on 16 vCPUs (AMD EPYC).", "r²SCAN single point at the peak, and a trial of moments, in VASP (2 atoms): 146 s on 16 vCPUs (AMD EPYC).", "r²SCAN phonons and stiffness of the unstrained crystal, in VASP (32 atoms): 2,862 s on 32 vCPUs (AMD EPYC).", "r²SCAN phonons and stiffness of the strained crystal, in VASP, 3 runs (32 atoms): 5,402 to 13,260 s each on 32 vCPUs (AMD EPYC, Intel Xeon).", "PBEsol relaxation of the crystal, in VASP (2 atoms): 34 s on 16 vCPUs (AMD EPYC).", "PBEsol relaxations along the path, in VASP (2 atoms): 285 s on 16 vCPUs (AMD EPYC).", "RPBE relaxation of the crystal, in VASP (2 atoms): 28 s on 16 vCPUs (AMD EPYC).", "RPBE relaxations along the path, in VASP (2 atoms): 304 s on 16 vCPUs (AMD EPYC)."]}